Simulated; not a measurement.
{"material": "R-3m Bi₄Te₃(10-14) on P4₂/mnm MgH₂(100)", "family": "junctions of semiconductors and insulators", "design": {"substrate": "MgH2", "film": "Bi4Te3", "fit": 1}, "method": "One abrupt interface between two stoichiometric slabs in vacuum, at 0 K, with the film strained to the substrate. Indices are on the axes of each space group's standard setting. Each crystal was relaxed beforehand in r²SCAN+rVV10 in VASP. The learned potential PET-MAD ranked its faces and endings, and with D3 chose the arrangement, and but for magnetic metals and some other magnets set the film's thinning and inner displacements and each slab's far face, which DFT holds as they are. r²SCAN+rVV10 in our DFT code (PAW, 480 eV, dipole correction) relaxed up to 6 Å on each side of the interface, and the same atoms of each slab alone, for up to three pairs of endings. The values are those of the pair with the highest work of separation less the cost of its two cuts, which is the potential's less what the bare slabs gain in DFT. Band edges are those of the unstrained bulk crystals in HSE06, plus any spin–orbit shift, lined up by the atoms' potentials in each slab's middle, and followed to the interface along any field there. The spin–orbit shifts of Bi₄Te₃ are HSE06's own, on that build. They're how far the whole zone's edges move, against the mean potential, when the coupling is turned on.", "check_against_measurements": {"summary": "The valence offsets were compared with published measurements on 103 pairs, whatever face was measured, and the conduction offsets on 40, many of them derived from measured gaps. They were 0.91 and 0.93 eV off (root mean square). Half of the valence offsets were within 0.38 eV, but 19 missed by over 1 eV, and the worst by 3.9 eV. Sorted afterwards, those with a face that is said to be made neutral by a partly filled plane, or with a warning of a field, did no better than predicting no change, and those with a gap of over 6 eV were about 1.2 eV off. The work and the dipole are unchecked. About a fifth of the library was added after this comparison: most of its magnets, ordered alloys and semimetals, every crystal of over 24 atoms, and those with Pr, Nd or a noble gas.", "properties": {"valence offset": {"bar": "missed, with a mean error in a change of 0.92 eV, against a bar of 0.35 and 1.76 for predicting no change", "least_change_taken_as_resolved": "0.95 eV"}, "conduction offset": {"bar": "missed, with a mean error in a change of 0.70 eV, against a bar of 0.35 and 1.42 for predicting no change", "least_change_taken_as_resolved": "0.95 eV"}}}, "known_limit": "Our DFT code often warns that a k-mesh, which is shifted off Γ, lacks the crystal's symmetry. For 107 bulk crystals with that warning, the HSE06 gaps were within 0.1 eV of VASP's. Its effect on the slabs is untested.", "warnings": ["Nothing tests how far the two crystals would react in time, or whether this interface could be grown. Other faces, endings or oxygen contents can give very different values."], "caution": "Some of these results are doubtful; see the notes after them.", "substrate": {"formula": "MgH2", "space_group": "P4_2/mnm", "lattice_lengths_A": [4.468, 4.468, 2.988], "face": "(100)", "cells_in_the_ending": 1, "outer_planes_before_relaxing": "H, Mg at 0.9 Å, H at 1.7 Å, H at 2.2 Å", "on_the_relaxed_bare_face": "each element's outermost atom lies at a depth of 0.0 Å for H and 1.0 Å for Mg", "hse06_gap_eV": 4.86, "r2scan_rvv10_gap_without_spin_orbit_coupling_eV": 4.37, "spin_orbit_coupling_included": false, "bare_ionisation_energy_eV": 7.31, "bare_electron_affinity_eV": 2.45}, "film": {"formula": "Bi4Te3", "space_group": "R-3m", "lattice_lengths_A": [4.454, 4.454, 42.672], "face": "(10-14)", "cells_in_the_ending": 1, "outer_planes_before_relaxing": "Bi, Te at 0.3 Å, Bi at 1.0 Å, Te at 1.5 Å", "on_the_relaxed_bare_face": "each element's outermost atom lies at a depth of 0.0 Å for Bi and 0.1 Å for Te", "note": "The lattice lengths are the unstrained crystal's, and the bare levels the strained film's.", "hse06_gap_eV": null, "r2scan_rvv10_gap_without_spin_orbit_coupling_eV": 0.1, "spin_orbit_coupling_included": true, "bare_ionisation_energy_eV": null, "bare_electron_affinity_eV": null}, "fit": "1 cell of Bi₄Te₃(10-14) on 5 of MgH₂(100), with [1-210] along [010], in 66.7 Å² and 184 atoms; the film is strained by +0.3% and −1.2% in the plane and +0.4% along its normal", "values": {"valence_offset_eV": null, "conduction_offset_eV": null, "work_of_separation_J_per_m2": 0.35, "shortest_distance_across_A": 1.9, "interface_dipole_eV": 0.36, "alignment": null}, "standard_errors": {}, "definitions": {"valence_offset_eV": "The film's valence edge less the substrate's.", "conduction_offset_eV": "The film's conduction edge less the substrate's.", "work_of_separation_J_per_m2": "The energy to part the interface into two relaxed slabs, with the film still strained.", "shortest_distance_across_A": "The shortest distance between an atom of the substrate and one of the film.", "interface_dipole_eV": "How far joining raises the film's levels against the substrate's, from where a common vacuum level puts them."}, "search": ["the learned potential PET-MAD, with D3's dispersion, relaxed 32 placings, and has a work of separation of 0.48 J/m² for this one", "MgH₂ ends, before relaxing and in one cell of its face, in H, Mg at 0.9 Å, H at 1.7 Å, H at 2.2 Å", "Bi₄Te₃ ends, before relaxing and in one cell of its face, in Bi, Te at 0.3 Å, Bi at 1.0 Å, Te at 1.5 Å"], "other_endings": [], "bonding": "shortest distance across 1.90 Å (Bi–H, the film's atom first); contacts within 1.17 times their covalent radii and 0.7 Å of both atoms' shortest: Bi–H 1.5 per nm² at 1.90 Å, Te–Mg 1.5 per nm² at 2.78 Å", "structure": {"cell_A": [[0.0, 4.468, 0.0], [-14.938, 0.0, 0.0], [0.0, 0.0, 60.48]], "symbols": "H Mg H H Mg H H Mg H H Mg H H Mg H H Mg H H Mg H H Mg H H Mg H H Mg H H Mg H H Mg H H Mg H H Mg H H Mg H H Mg H H Mg H H Mg H H Mg H H Mg H H Mg H H Mg H H Mg H H Mg H H Mg H H Mg H H Mg H H Mg H H Mg H H Mg H H Mg H H Mg H H Mg H H Mg H H Mg H H Mg H H Mg H H Mg H H Mg H H Mg H H Mg H H Mg H H Mg H H Mg H H Mg H Bi Te Bi Te Bi Te Bi Bi Te Bi Te Bi Te Bi Bi Te Bi Te Bi Te Bi Bi Te Bi Te Bi Te Bi Bi Te Bi Te Bi Te Bi Bi Te Bi Te Bi Te Bi Bi Te Bi Te Bi Te Bi", "substrate_atoms": 135, "positions_from_the_learned_potential_A": [[-10.46, 0.66, 7.54], [-11.95, 0.1, 8.5], [-10.46, 3.49, 9.33], [-11.95, 1.29, 9.96], [-10.46, 2.23, 10.77], [-11.95, 3.11, 11.64], [-10.46, 0.88, 12.14], [-11.95, 0.0, 12.99], [-10.46, 3.6, 13.87], [-11.95, 1.36, 14.36], [-10.46, 2.23, 15.23], [-11.95, 3.11, 16.1], [-10.46, 0.87, 16.59], [-11.95, 0.0, 17.46], [-10.46, 3.6, 18.33], [-11.95, 1.36, 18.82], [-10.46, 2.23, 19.7], [-11.95, 3.11, 20.57], [-10.46, 0.87, 21.06], [-11.95, 4.45, 21.89], [-10.47, 3.57, 22.74], [-11.96, 1.31, 23.28], [-10.48, 2.23, 24.08], [-12.0, 3.17, 24.92], [-10.53, 1.04, 25.6], [-11.94, 4.36, 26.36], [-10.49, 3.57, 27.15], [-7.47, 0.66, 7.54], [-8.97, 0.1, 8.5], [-7.47, 3.49, 9.33], [-8.96, 1.29, 9.96], [-7.47, 2.23, 10.77], [-8.96, 3.11, 11.64], [-7.47, 0.88, 12.14], [-8.96, 0.0, 12.99], [-7.47, 3.6, 13.87], [-8.96, 1.36, 14.36], [-7.47, 2.23, 15.23], [-8.96, 3.11, 16.1], [-7.47, 0.87, 16.59], [-8.96, 0.0, 17.46], [-7.47, 3.6, 18.33], [-8.96, 1.36, 18.82], [-7.47, 2.23, 19.7], [-8.96, 3.11, 20.57], [-7.47, 0.87, 21.06], [-8.97, 4.46, 21.89], [-7.44, 3.6, 22.77], [-8.98, 1.31, 23.29], [-7.5, 2.24, 24.07], [-8.99, 3.18, 24.84], [-7.62, 1.01, 25.54], [-9.11, 4.4, 26.23], [-7.67, 3.6, 27.12], [-4.49, 0.66, 7.54], [-5.98, 0.1, 8.5], [-4.48, 3.49, 9.33], [-5.97, 1.29, 9.96], [-4.48, 2.23, 10.77], [-5.97, 3.11, 11.64], [-4.48, 0.88, 12.14], [-5.98, 0.0, 12.99], [-4.48, 3.6, 13.87], [-5.98, 1.36, 14.36], [-4.48, 2.23, 15.23], [-5.98, 3.11, 16.1], [-4.48, 0.87, 16.59], [-5.98, 0.0, 17.46], [-4.48, 3.6, 18.33], [-5.98, 1.36, 18.82], [-4.48, 2.23, 19.7], [-5.98, 3.11, 20.57], [-4.48, 0.87, 21.06], [-5.98, 0.0, 21.89], [-4.47, 3.6, 22.81], [-5.97, 1.31, 23.34], [-4.47, 2.24, 24.11], [-5.95, 3.08, 25.08], [-4.48, 0.87, 25.55], [-6.15, 0.08, 26.23], [-3.85, 3.62, 27.56], [-1.5, 0.66, 7.54], [-2.99, 0.1, 8.5], [-1.5, 3.49, 9.33], [-2.99, 1.29, 9.96], [-1.49, 2.23, 10.77], [-2.99, 3.11, 11.64], [-1.49, 0.88, 12.14], [-2.99, 0.0, 12.99], [-1.49, 3.6, 13.87], [-2.99, 1.36, 14.36], [-1.49, 2.23, 15.23], [-2.99, 3.11, 16.1], [-1.49, 0.87, 16.59], [-2.99, 0.0, 17.46], [-1.49, 3.6, 18.33], [-2.99, 1.36, 18.82], [-1.49, 2.23, 19.7], [-2.99, 3.11, 20.57], [-1.49, 0.87, 21.06], [-2.98, 4.47, 21.89], [-1.5, 3.6, 22.78], [-2.97, 1.3, 23.36], [-1.45, 2.24, 24.07], [-2.93, 3.09, 25.05], [-1.32, 0.94, 25.55], [-2.87, 0.15, 26.18], [-1.38, 3.69, 27.42], [-13.45, 0.66, 7.54], [-0.0, 0.1, 8.5], [-13.45, 3.49, 9.33], [-14.94, 1.29, 9.96], [-13.44, 2.23, 10.77], [-14.94, 3.11, 11.64], [-13.44, 0.88, 12.14], [0.0, 0.0, 12.99], [-13.44, 3.6, 13.87], [0.0, 1.36, 14.36], [-13.44, 2.23, 15.23], [0.0, 3.11, 16.1], [-13.44, 0.87, 16.59], [0.0, 0.0, 17.46], [-13.44, 3.6, 18.33], [0.0, 1.36, 18.82], [-13.44, 2.23, 19.7], [0.0, 3.11, 20.57], [-13.44, 0.87, 21.06], [-14.93, 4.46, 21.88], [-13.46, 3.57, 22.76], [-14.93, 1.31, 23.29], [-13.43, 2.2, 24.08], [-14.91, 3.1, 25.01], [-13.41, 0.98, 25.6], [-14.8, 4.37, 26.36], [-13.4, 3.83, 27.47], [-9.59, 3.31, 52.94], [-7.56, 1.09, 52.94], [-5.37, 3.31, 51.87], [-3.24, 1.08, 51.62], [-0.8, 3.3, 50.91], [-13.72, 1.07, 50.45], [-10.7, 3.32, 50.15], [-8.77, 1.09, 49.36], [-6.08, 3.32, 49.02], [-3.99, 1.09, 48.46], [-1.68, 3.32, 47.97], [-14.3, 1.07, 47.4], [-12.28, 3.32, 46.75], [-9.46, 1.1, 46.44], [-7.5, 3.33, 45.77], [-4.68, 1.11, 45.46], [-2.65, 3.36, 44.81], [-0.36, 1.1, 44.29], [-13.01, 3.31, 43.76], [-10.98, 1.09, 43.11], [-8.17, 3.33, 42.8], [-6.2, 1.1, 42.13], [-3.38, 3.34, 41.82], [-1.35, 1.13, 41.17], [-14.01, 3.33, 40.65], [-11.71, 1.07, 40.12], [-9.69, 3.32, 39.47], [-6.87, 1.1, 39.16], [-4.91, 3.33, 38.49], [-2.09, 1.11, 38.18], [-0.06, 3.36, 37.53], [-12.71, 1.1, 37.01], [-10.42, 3.31, 36.48], [-8.39, 1.09, 35.83], [-5.58, 3.33, 35.52], [-3.61, 1.1, 34.85], [-0.79, 3.34, 34.54], [-13.7, 1.13, 33.89], [-11.44, 3.35, 33.2], [-9.09, 1.11, 32.8], [-7.04, 3.35, 32.33], [-4.29, 1.09, 31.93], [-2.25, 3.32, 31.36], [-14.32, 1.16, 30.8], [-12.28, 3.39, 30.26], [-10.0, 1.17, 29.66], [-7.72, 3.36, 29.37], [-5.67, 1.21, 28.76], [-2.7, 2.41, 28.45]], "relaxed_positions_A": [[-10.46, 0.66, 7.54], [-11.95, 0.1, 8.5], [-10.46, 3.49, 9.33], [-11.95, 1.29, 9.96], [-10.46, 2.23, 10.77], [-11.95, 3.11, 11.64], [-10.46, 0.88, 12.14], [-11.95, 0.0, 12.99], [-10.46, 3.6, 13.87], [-11.95, 1.36, 14.36], [-10.46, 2.23, 15.23], [-11.95, 3.11, 16.1], [-10.46, 0.87, 16.59], [-11.95, 0.0, 17.46], [-10.46, 3.6, 18.33], [-11.95, 1.36, 18.82], [-10.46, 2.23, 19.7], [-11.95, 3.11, 20.57], [-10.46, 0.87, 21.06], [-11.95, 4.45, 21.93], [-10.47, 3.55, 22.75], [-11.96, 1.32, 23.3], [-10.48, 2.21, 24.14], [-11.97, 3.17, 24.97], [-10.5, 0.97, 25.61], [-11.9, 4.31, 26.52], [-10.38, 3.46, 27.13], [-7.47, 0.66, 7.54], [-8.97, 0.1, 8.5], [-7.47, 3.49, 9.33], [-8.96, 1.29, 9.96], [-7.47, 2.23, 10.77], [-8.96, 3.11, 11.64], [-7.47, 0.88, 12.14], [-8.96, 0.0, 12.99], [-7.47, 3.6, 13.87], [-8.96, 1.36, 14.36], [-7.47, 2.23, 15.23], [-8.96, 3.11, 16.1], [-7.47, 0.87, 16.59], [-8.96, 0.0, 17.46], [-7.47, 3.6, 18.33], [-8.96, 1.36, 18.82], [-7.47, 2.23, 19.7], [-8.96, 3.11, 20.57], [-7.47, 0.87, 21.06], [-8.97, 4.45, 21.93], [-7.44, 3.57, 22.78], [-8.97, 1.31, 23.29], [-7.47, 2.22, 24.14], [-8.99, 3.16, 24.8], [-7.54, 0.92, 25.52], [-9.03, 4.34, 26.21], [-7.64, 3.44, 27.01], [-4.49, 0.66, 7.54], [-5.98, 0.1, 8.5], [-4.48, 3.49, 9.33], [-5.97, 1.29, 9.96], [-4.48, 2.23, 10.77], [-5.97, 3.11, 11.64], [-4.48, 0.88, 12.14], [-5.98, 0.0, 12.99], [-4.48, 3.6, 13.87], [-5.98, 1.36, 14.36], [-4.48, 2.23, 15.23], [-5.98, 3.11, 16.1], [-4.48, 0.87, 16.59], [-5.98, 0.0, 17.46], [-4.48, 3.6, 18.33], [-5.98, 1.36, 18.82], [-4.48, 2.23, 19.7], [-5.98, 3.11, 20.57], [-4.48, 0.87, 21.06], [-5.97, -0.01, 21.93], [-4.47, 3.58, 22.84], [-5.95, 1.34, 23.32], [-4.45, 2.22, 24.22], [-5.93, 3.07, 25.09], [-4.47, 0.81, 25.65], [-6.11, -0.04, 26.41], [-4.03, 3.62, 27.69], [-1.5, 0.66, 7.54], [-2.99, 0.1, 8.5], [-1.5, 3.49, 9.33], [-2.99, 1.29, 9.96], [-1.49, 2.23, 10.77], [-2.99, 3.11, 11.64], [-1.49, 0.88, 12.14], [-2.99, 0.0, 12.99], [-1.49, 3.6, 13.87], [-2.99, 1.36, 14.36], [-1.49, 2.23, 15.23], [-2.99, 3.11, 16.1], [-1.49, 0.87, 16.59], [-2.99, 0.0, 17.46], [-1.49, 3.6, 18.33], [-2.99, 1.36, 18.82], [-1.49, 2.23, 19.7], [-2.99, 3.11, 20.57], [-1.49, 0.87, 21.06], [-2.99, 4.47, 21.94], [-1.49, 3.6, 22.81], [-2.97, 1.35, 23.34], [-1.46, 2.26, 24.17], [-2.95, 3.11, 25.11], [-1.36, 0.96, 25.53], [-2.79, 0.1, 26.42], [-1.35, 3.86, 27.43], [-13.45, 0.66, 7.54], [-0.0, 0.1, 8.5], [-13.45, 3.49, 9.33], [-14.94, 1.29, 9.96], [-13.44, 2.23, 10.77], [-14.94, 3.11, 11.64], [-13.44, 0.88, 12.14], [0.0, 0.0, 12.99], [-13.44, 3.6, 13.87], [0.0, 1.36, 14.36], [-13.44, 2.23, 15.23], [0.0, 3.11, 16.1], [-13.44, 0.87, 16.59], [0.0, 0.0, 17.46], [-13.44, 3.6, 18.33], [0.0, 1.36, 18.82], [-13.44, 2.23, 19.7], [0.0, 3.11, 20.57], [-13.44, 0.87, 21.06], [-14.93, 4.46, 21.93], [-13.45, 3.57, 22.79], [-14.92, 1.36, 23.3], [-13.43, 2.21, 24.18], [-14.89, 3.15, 25.02], [-13.39, 0.97, 25.68], [-14.82, 4.37, 26.45], [-13.39, 3.68, 27.46], [-10.46, 2.78, 53.15], [-8.42, 0.56, 53.15], [-6.23, 2.78, 52.08], [-4.1, 0.55, 51.83], [-1.67, 2.76, 51.12], [-14.59, 0.53, 50.65], [-11.57, 2.79, 50.35], [-9.64, 0.55, 49.57], [-6.94, 2.79, 49.22], [-4.85, 0.55, 48.67], [-2.55, 2.78, 48.18], [-15.17, 0.54, 47.6], [-13.15, 2.79, 46.96], [-10.33, 0.56, 46.64], [-8.36, 2.79, 45.98], [-5.54, 0.57, 45.67], [-3.52, 2.83, 45.02], [-1.23, 0.56, 44.49], [-13.88, 2.77, 43.96], [-11.85, 0.55, 43.32], [-9.04, 2.8, 43.0], [-7.07, 0.56, 42.34], [-4.25, 2.81, 42.03], [-2.22, 0.6, 41.38], [-14.87, 2.79, 40.85], [-12.58, 0.54, 40.32], [-10.56, 2.79, 39.68], [-7.74, 0.56, 39.36], [-5.77, 2.79, 38.7], [-2.95, 0.57, 38.39], [-0.92, 2.83, 37.73], [-13.58, 0.56, 37.21], [-11.29, 2.77, 36.68], [-9.26, 0.55, 36.04], [-6.45, 2.8, 35.72], [-4.48, 0.56, 35.06], [-1.66, 2.81, 34.74], [-14.57, 0.6, 34.09], [-12.29, 2.83, 33.45], [-9.93, 0.62, 32.93], [-7.89, 2.89, 32.34], [-5.04, 0.65, 32.1], [-2.99, 2.91, 31.64], [-15.11, 0.72, 31.05], [-13.0, 3.09, 30.54], [-10.79, 0.77, 29.86], [-8.32, 3.14, 29.42], [-6.08, 1.11, 28.94], [-3.28, 2.18, 28.66]], "largest_force_eV_per_A": 0.06}, "notes_on_the_results": {"warnings": ["Alone, the slab of Bi₄Te₃ has states deep in its gap, as a face that isn't fully reconstructed does. Its bare levels, the dipole and the work may therefore be far from a real surface's, and so may the line-up where the crystals hardly bond.", "Over the whole zone, and with spin–orbit coupling, HSE06 leaves Bi₄Te₃ next to no gap, so it has no band edges to line up.", "The joined cell has next to no gap in r²SCAN, so the offsets depend on how the states there are filled.", "The crystals have begun to react or mix, and the values include that. These atoms have lost at least half of their shortest bonds to their own crystal, and are bonded to the other: 1 H of MgH₂ (from Mg to Bi)."], "why_null": "Values of hse06_gap_eV, bare_ionisation_energy_eV, bare_electron_affinity_eV, valence_offset_eV, conduction_offset_eV and alignment that aren't known to be sound are left out."}, "run_times": ["structure search with the learned potential PET-MAD and D3 (184 atoms): 264 s on 16 vCPUs (AMD EPYC).", "r²SCAN+rVV10 potentials and edges of a bulk crystal in our DFT code, 2 runs (6 to 7 atoms): 4 to 6 s each on 16 vCPUs (AMD EPYC).", "HSE06 band edges of a bulk crystal in our DFT code, 2 runs (6 to 7 atoms): 4 to 14 s each on 16 vCPUs (AMD EPYC).", "r²SCAN+rVV10 relaxation of a slab in our DFT code, 3 runs (49 to 184 atoms): 32 to 1,319 s each on 16 vCPUs (AMD EPYC, Intel Xeon).", "r²SCAN+rVV10 single point of a slab in our DFT code, 3 runs (49 to 184 atoms): 35 to 147 s each on 16 vCPUs (AMD EPYC).", "HSE06 band edges of MgH₂, at listed points and over the zone, in our DFT code (6 atoms): 6 s on 16 vCPUs (AMD EPYC).", "HSE06 band edges of Bi₄Te₃, at listed points and over the zone, in our DFT code (7 atoms): 108 s on 16 vCPUs (AMD EPYC).", "HSE06 band edges of Bi₄Te₃ over the zone, without and with spin–orbit coupling, each started from r²SCAN, in our DFT code (7 atoms): 1,101 s on 16 vCPUs (Intel Xeon)."]}